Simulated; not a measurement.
{"formula": "La8SiBi3Te4", "space_group": "R-3m", "property": "orbital make-up of the electronic states", "method": {"name": "r²SCAN+rVV10, with Löwdin's projections of the states", "program": "our DFT code", "known_error": "In our tests on 61 crystals, our DFT code and VASP agreed within 0.05 eV on a centre and 1 point on a share nine times in ten, but another choice of orbitals often changes a share by 10 to 60% of itself, and typically moves a centre by 0.1 eV, or by 0.3 for an early metal's d and 0.7 for a metal's p."}, "notes": ["Our DFT code projects the states on free atoms' orbitals, made orthogonal by Löwdin's method, and our own script averages over energy, so counts and shares are approximate.", "A shell's centre is the mean energy of the middle 80% of its filled states, over all its element's atoms, and its marks are the means around their 10% and 90% points. Its count includes its share of the bonds, so a formally empty shell has one too.", "Densities of states are of both spins, and are converged to about 5%, except beside narrow peaks and in dips. Those at the Fermi level are averaged over about 0.1 eV, so beside a steep edge they take in its tail.", "The rest of the states lies in shells that aren't named, such as most elements' outer s, or in no orbital, as between the atoms. Most metals' empty p shells aren't projected on, so their neighbours' counts and shares take in part of that weight.", "The d shell of La is wide enough to take in part of the neighbours' states, so its weight in the filled states and at the Fermi level can be too high.", "The f shell of La is empty in the free atom, so its count is mixed in from other states, and its weight in the filled states and at the Fermi level depends much on the projection.", "These states are calculated without spin–orbit coupling, which would split Bi 6p and Te 5p."], "values": {"filled_shells": {"La 5d": {"electrons_per_atom": 2.0, "centre_eV": null, "lower_mark_eV": null, "upper_mark_eV": -0.6}, "La 4f": {"electrons_per_atom": 0.2, "centre_eV": -1.91, "lower_mark_eV": -4.1, "upper_mark_eV": -0.2}, "Si 3p": {"electrons_per_atom": 3.1, "centre_eV": -1.46, "lower_mark_eV": -2.2, "upper_mark_eV": -1.2}, "Bi 6s": {"electrons_per_atom": 1.5, "centre_eV": -10.81, "lower_mark_eV": -10.9, "upper_mark_eV": -10.7}, "Bi 6p": {"electrons_per_atom": 3.7, "centre_eV": -2.25, "lower_mark_eV": -3.2, "upper_mark_eV": -1.7}, "Te 5s": {"electrons_per_atom": 1.6, "centre_eV": -11.98, "lower_mark_eV": -12.2, "upper_mark_eV": -11.6}, "Te 5p": {"electrons_per_atom": 4.4, "centre_eV": -3.74, "lower_mark_eV": -4.4, "upper_mark_eV": -2.6}}, "states_at_the_fermi_level_per_eV_per_atom": 0.44, "mean_states_per_eV_per_atom_in_ranges_from_the_fermi_level": {"−1.5 to 0 eV": 0.31, "−0.3 to 0 eV": 0.34, "0 to 0.3 eV": 0.46, "0 to 1.5 eV": 1.3}, "shares_at_the_fermi_level_percent": {"La 5d": 74, "La 4f": 12, "Bi 6p": 4, "Te 5p": 4, "Si 3p": 2, "the rest": 5}, "states_at_the_fermi_level_per_eV_per_atom_of_its_element": {"La 5d": 0.66, "La 4f": 0.11, "Si 3p": 0.11, "Bi 6s": 0.002, "Bi 6p": 0.095, "Te 5s": 0.003, "Te 5p": 0.066}}, "structure": {"cell": {"a": 9.211, "c": 22.508}, "sites": [["La", "6c", 0, 0, 0.2509], ["La", "18h", 0.1593, 0.8407, 0.079], ["Si", "3a", 0, 0, 0], ["Bi", "9e", 0.5, 0, 0], ["Te", "3b", 0, 0, 0.5], ["Te", "9d", 0.5, 0, 0.5]], "relaxed_in": "r²SCAN+rVV10", "starting_structure": "a guess, made by putting other elements into a known structure and scaling its cell"}, "ground_state": {"method": "r²SCAN+rVV10", "program": "our DFT code", "energy_above_hull_meV_per_atom": 14, "magnetic_order": "none"}, "notes_on_the_results": {"notes": ["Part of La 5d lies far down, among the s bands, which pull its lower mark down to −7.7 eV, and can pull its centre too, which comes out at −2.65 eV, so neither is given as a value.", "Energies are from the Fermi level, and states are counted down to −12 eV, or −17 for La 5d, Si 3p, Bi 6s, Bi 6p, Te 5s and Te 5p. A shell may have gaps between its marks, so its centre is a mean and needn't be a level. Weight in a distant band can pull a mark far out, and the centre too.", "Within 1.5 eV of the Fermi level the density of states, per eV and atom and averaged over about 0.1 eV, is highest (7.83) at the upper end of that range. Within 1.5 eV of the Fermi level it is lowest (0.040) at −0.95 eV."]}, "run_times": {"this_property": ["Our DFT code, r²SCAN+rVV10 single point with density of states (16 atoms, 5×5×5 k-mesh, 9×9×9 k-mesh for the density of states): 77 s on 16 vCPUs (Intel Xeon)."]}}